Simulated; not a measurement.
{"film": "amorphous In–Ga oxide (In:Ga = 1:5)", "defect": "an oxygen vacancy", "series": "Oxygen vacancies in amorphous In–Ga oxide (In:Ga = 1:5), from site to site", "method": "Plane-wave PAW DFT in our DFT code, at the one k-point (¼, ¼, ¼) and at the film's own fixed lattice. r²SCAN found the structures, with the middle of a smooth cutoff at 330 eV in the searches and then at 540 eV. HSE06, DD-PBE0 and HISS are single points at those structures, at 510 eV. DD-PBE0 has 1/ε∞ = 0.298 of exact exchange, by the film's calculated ε∞, and HISS is a double range-separated hybrid. An even number of electrons was relaxed without spin, and then tested for a lower magnetic state in r²SCAN, but in the hybrids only at saddles with a narrow gap. \"HSE06, relaxed\" is no single point, but has each structure converged again in HSE06. At each charge DFT relaxed starting structures about the site, and for a full shell that stayed there a learned potential proposed more. The lowest form at the site was taken, which needn't be the lowest in the cell. Where hops were searched, it then settled, step by step, into any lower minimum that it reaches with its electrons kept, either over less than 0.2 eV or, if that minimum is no hop away, by a way no higher than its lowest hop. Values are for the settled form unless they say otherwise. A vacancy lies at that O site of the perfect film which is left over when all O are matched to those by the least movement, so it can move while trapped electrons stay on some of the same metals. An ionised one often settles at another site, and its main level then includes that move. Annealing, which wasn't done, would let an ionised one find lower sites and the glass close up further about it, and so raise its levels. A hop moves an O or H by over 1.5 Å to another site, or changes what an H is bonded to. It keeps any trapped electrons at every minimum and saddle on its way, and in r²SCAN has a barrier back of at least 0.15 eV. Its barrier is r²SCAN's highest saddle over the start, with no zero-point energy or correction for images. Where it has several, those within 0.1 eV of that one were tested too, and some lower ones, as where its prefactor is large. Its rate adds the waiting time over any of them that lengthens the wait by a quarter or more in some method. An untested one may still be the slowest. A rate is along that one way, and counts no time in any minimum but the start. A hop's end may fall further. A single hop may be undone, so these aren't the activation energies of diffusion. Climbing-image nudged elastic bands (NEBs) ran towards the likeliest neighbouring minima. A saddle was sought at each hump, and any that converged was relaxed down both sides, until saddles, or NEBs with no hump, joined the two ends, or a few rounds had run. The lowest hops found are given, with each sort of end in turn. Rates are from harmonic transition-state theory with quantum modes and no thermal expansion, times Skodje and Truhlar's tunnelling factor for a parabolic barrier. A prefactor is one saddle's rate divided by exp(−barrier/kT), so it includes the zero-point energy, which the barrier leaves out. Every method's rate has r²SCAN's prefactor, in which any other mode within 15 cm⁻¹ of zero counts as 15. The modes are the whole cell's, at the lower cutoff. Structures and charges are r²SCAN's. In, Ga and Zn count as bonded to O within 2.65, 2.35 and 2.5 Å, and to H within 2.45, 2.2 and 2.25. A bond to O is broken or made if it passes that by 0.15 Å on both sides. Coordinates are in Å from the O, the vacant site, the H or the middle of two H.", "film's_making": "The film is modelled by 8 cubic, periodic and stoichiometric cells of 180 atoms, with no surface and no hydrogen of their own. A learned potential cooled each from a melt, at 10 K/ps from 1,900 to 700 K, at no pressure. r²SCAN relaxed the cells to zero pressure, though a cube keeps a shear stress of about 1 GPa, and aged them: it put a vacancy (neutral, and +2) or a proton at each O, or a hydride beside each metal atom, relaxed, undid that and relaxed again, and kept any form that was over 0.04 eV lower with no O–O or metal–metal bond. A wider search can still find lower ones. A sputtered or ALD film isn't made so, and its structure may differ.", "known_errors": "At 34 sites r²SCAN's search was repeated with twice the effort and another seed. Of their 50 lowest barriers, 37 stayed within 0.05 eV. The rest moved by a median of 24%, and three several-fold, mostly as the defect began in another form. At the full cutoff and with opposite finite differences, 12 hops' r²SCAN prefactors moved by 0.08 of a decade (root mean square; 20%), but the harmonic approximation itself wasn't tested. Converged again in cells eight times as large, in r²SCAN at the lower cutoff, 61 barriers moved by 0.10 eV (root mean square; 12% of their mean), and most where the defect rearranges the film widely. Nine more had saddles whose filled level lay over r²SCAN's conduction edge or within 0.3 eV of it, and at least four of those ionised. Even with their electrons kept at the defect, the nine fell by 25% on average (17% in HSE06 at those structures), and two by over 75%. At the same structures, 31 r²SCAN barriers differed in VASP by 0.05 eV (root mean square; 6%). Against the RPA at the same structures, 36 barriers of defects with H were on average 12% lower in r²SCAN, and 7 to 8% in HSE06 and DD-PBE0, while HISS's scattered by 12%. For 24 of bare vacancies, the root mean square difference was 5% in HSE06 and DD-PBE0, 10% in r²SCAN and 14% in HISS. ", "lab_check": "We found no measured barrier or rate that is known to be this defect's, so these values are unchecked. Models of films' anneals and transistors' drift that were built on like calculations have missed their tests against measurements.", "cell": {"atoms": "In12 Ga60 O108", "side_Å": 13.06, "film's_density_g/cm³": 5.5}, "site": "cell 4, site 110 (Ga3), an O that was chosen at random, apart from its cell's others", "charges": [{"charge": "+2", "start": {"vacant_O_site_in_the_perfect_film": {"its_metals_(and_how_many_O_each_has)": "Ga at 1.88 Å (4 O), Ga at 1.98 Å (5 O), Ga at 2.18 Å (5 O)", "Bader_charge_e": -1.31, "electron's_potential_energy_over_the_mean_at_O_eV": 0.16}}, "search": "14 relaxations at neighbouring places, 13 NEBs and 20 saddles, after pooling with another search in this cell", "hops": [{"hop": "the vacancy moves", "saddles_on_the_way": 1, "film's_change": {"furthest_move": "O by 1.54 Å", "move_over_0.5_Å": "5 O and 2 Ga", "bonds_broken": "1 In–O and 3 Ga–O", "bonds_made": "3 Ga–O"}, "saddle": {"its_unstable_mode_moves_most": "O", "moving_O's_metals": "Ga at 1.80 Å (5 O), Ga at 1.92 Å (5 O)", "atoms_within_3.5_Å_of_the_moving_O_xyz": "O 0.00 0.00 0.00; Ga -1.15 1.38 0.17; Ga 1.27 -1.12 0.92; O 1.05 -2.23 -0.59; Ga -0.84 -2.28 -0.93; In 1.56 1.21 -1.92; O -0.17 2.30 -1.54; O 0.88 -0.60 2.68; O -2.67 1.21 -1.10; O 3.02 0.01 -1.09; O -2.69 -1.95 -0.56; O -1.08 3.09 0.82; O -1.09 -1.81 -2.67; O 3.05 -0.81 1.39; O -2.89 1.13 1.54", "imaginary_wavenumber_cm⁻¹": 121}, "end": {"metals_about_the_emptied_site": "InGa2"}, "end_over_the_start_eV": {"r²SCAN": -0.08, "HSE06": -0.03, "DD-PBE0": 0.0, "HISS": 0.08, "HSE06, relaxed": -0.03}, "barrier_eV": {"r²SCAN": 0.31, "HSE06": 0.41, "DD-PBE0": 0.47, "HISS": 0.6, "HSE06, relaxed": 0.42}, "barrier's_range_across_methods": {"eV": 0.29, "percent_of_their_mean": 65}, "zero-point_change_eV": -0.06, "rates": {"100 °C": {"prefactor_THz": 58.0, "log10_of_the_rate_per_second": {"r²SCAN": 9.5, "HSE06": 8.2, "DD-PBE0": 7.4, "HISS": 5.6, "HSE06, relaxed": 8.2}, "range_in_decades": 3.9}, "250 °C": {"prefactor_THz": 45.0, "log10_of_the_rate_per_second": {"r²SCAN": 10.6, "HSE06": 9.7, "DD-PBE0": 9.1, "HISS": 7.8, "HSE06, relaxed": 9.6}, "range_in_decades": 2.8}, "400 °C": {"prefactor_THz": 40.0, "log10_of_the_rate_per_second": {"r²SCAN": 11.2, "HSE06": 10.5, "DD-PBE0": 10.1, "HISS": 9.1, "HSE06, relaxed": 10.5}, "range_in_decades": 2.2}}}, {"hop": "the vacancy moves", "saddles_on_the_way": 1, "film's_change": {"furthest_move": "O by 1.88 Å", "move_over_0.5_Å": "9 O and 4 Ga", "bonds_broken": "1 In–O and 5 Ga–O", "bonds_made": "1 In–O and 3 Ga–O"}, "saddle": {"its_unstable_mode_moves_most": "O", "moving_O's_metals": "Ga at 1.78 Å (4 O), Ga at 1.79 Å (4 O)", "atoms_within_3.5_Å_of_the_moving_O_xyz": "O 0.00 0.00 0.00; Ga -0.99 -0.51 -1.39; Ga 1.32 1.10 0.49; O 1.96 -1.41 1.00; Ga 1.19 -2.34 -0.37; O -0.48 -2.29 -1.26; O 0.87 2.64 -0.47; O 1.07 1.43 2.30; Ga -0.56 0.86 2.88; O -2.82 -0.29 -1.28; O -0.88 0.28 -3.03; O -2.22 0.29 2.32; O -0.20 -0.95 3.15; Ga -1.78 -1.63 2.30; O 3.15 1.04 0.80", "imaginary_wavenumber_cm⁻¹": 119}, "end": {"metals_about_the_emptied_site": "Ga3"}, "end_over_the_start_eV": {"r²SCAN": -0.32, "HSE06": -0.25, "DD-PBE0": -0.23, "HISS": -0.23, "HSE06, relaxed": -0.25}, "barrier_eV": {"r²SCAN": 0.47, "HSE06": 0.48, "DD-PBE0": 0.48, "HISS": 0.45, "HSE06, relaxed": 0.48}, "barrier's_range_across_methods": {"eV": 0.03, "percent_of_their_mean": 7}, "zero-point_change_eV": -0.01, "rates": {"100 °C": {"prefactor_THz": 9.2, "log10_of_the_rate_per_second": {"r²SCAN": 6.6, "HSE06": 6.5, "DD-PBE0": 6.5, "HISS": 6.9, "HSE06, relaxed": 6.4}, "range_in_decades": 0.5}, "250 °C": {"prefactor_THz": 9.3, "log10_of_the_rate_per_second": {"r²SCAN": 8.4, "HSE06": 8.3, "DD-PBE0": 8.4, "HISS": 8.7, "HSE06, relaxed": 8.3}, "range_in_decades": 0.3}, "400 °C": {"prefactor_THz": 9.4, "log10_of_the_rate_per_second": {"r²SCAN": 9.4, "HSE06": 9.4, "DD-PBE0": 9.4, "HISS": 9.6, "HSE06, relaxed": 9.4}, "range_in_decades": 0.3}}}, {"hop": "the vacancy moves", "saddles_on_the_way": 1, "film's_change": {"furthest_move": "O by 1.78 Å", "move_over_0.5_Å": "7 O and 1 Ga", "bonds_broken": "1 In–O and 3 Ga–O", "bonds_made": "3 Ga–O"}, "saddle": {"its_unstable_mode_moves_most": "O", "moving_O's_metals": "Ga at 1.76 Å (4 O), Ga at 1.79 Å (4 O)", "atoms_within_3.5_Å_of_the_moving_O_xyz": "O 0.00 0.00 0.00; Ga -0.91 -0.71 1.33; Ga 1.14 -0.61 -1.24; O 0.47 0.73 -2.40; O -0.72 2.29 1.27; Ga -0.91 1.81 -2.01; O 2.82 -0.33 -0.46; O -0.42 -2.48 1.62; O -0.62 0.15 2.93; O -2.59 -1.38 1.06; O 0.78 -1.91 -2.50; O 1.72 -2.87 -0.32; O -3.10 1.44 -0.22", "imaginary_wavenumber_cm⁻¹": 91}, "end": {"metals_about_the_emptied_site": "InGa2"}, "end_over_the_start_eV": {"r²SCAN": -0.26, "HSE06": -0.21, "DD-PBE0": -0.14, "HISS": -0.01, "HSE06, relaxed": -0.21}, "barrier_eV": {"r²SCAN": 0.52, "HSE06": 0.52, "DD-PBE0": 0.54, "HISS": 0.59, "HSE06, relaxed": 0.52}, "barrier's_range_across_methods": {"eV": 0.07, "percent_of_their_mean": 13}, "zero-point_change_eV": -0.03, "rates": {"100 °C": {"prefactor_THz": 42.0, "log10_of_the_rate_per_second": {"r²SCAN": 6.6, "HSE06": 6.6, "DD-PBE0": 6.3, "HISS": 5.7, "HSE06, relaxed": 6.6}, "range_in_decades": 0.9}, "250 °C": {"prefactor_THz": 39.0, "log10_of_the_rate_per_second": {"r²SCAN": 8.6, "HSE06": 8.6, "DD-PBE0": 8.4, "HISS": 7.9, "HSE06, relaxed": 8.6}, "range_in_decades": 0.7}, "400 °C": {"prefactor_THz": 38.0, "log10_of_the_rate_per_second": {"r²SCAN": 9.7, "HSE06": 9.7, "DD-PBE0": 9.5, "HISS": 9.2, "HSE06, relaxed": 9.7}, "range_in_decades": 0.5}}}]}, {"charge": "0", "start": {"vacant_O_site_in_the_perfect_film": {"its_metals_(and_how_many_O_each_has)": "Ga at 1.88 Å (4 O), Ga at 1.98 Å (5 O), Ga at 2.18 Å (5 O)", "Bader_charge_e": -1.31, "electron's_potential_energy_over_the_mean_at_O_eV": 0.16}, "trapped_electrons": {"of_the_highest_filled_level": "Ga with 3 O has 38% (and gains 0.98 e)"}}, "search": "15 relaxations at neighbouring places, 13 NEBs and 17 saddles", "ionising": "It can give electrons to the conduction band. In r²SCAN the lowest such way found has its top 0.18 eV over the start. That is only an upper bound, and has no rate, since the band lies well over its true edge at this k-point.", "hops": "None with a converged saddle and its electrons trapped all the way was found within about 3.5 eV, which doesn't show that there is none."}], "note_on_the_runs": "A run of rough relaxations has up to four, with the time of all and the steps of the longest.", "run_times": ["rough r²SCAN relaxations of a search, in our DFT code, 8 runs (179 atoms): 539 to 1,183 s each on 4 vCPUs (AMD EPYC, Intel Xeon).", "rough r²SCAN bands, with their saddles and descents, in our DFT code, 26 runs (179 atoms): 316 to 4,881 s each on 4 vCPUs (AMD EPYC, Intel Xeon).", "a rough r²SCAN saddle and its descents, in our DFT code (179 atoms): 597 s on 4 vCPUs (AMD EPYC 9755).", "r²SCAN saddle search and single point, in our DFT code, 4 runs (179 atoms): 213 to 1,863 s each on 8 vCPUs (AMD EPYC, Intel Xeon).", "single points in HSE06, DD-PBE0, HISS, with the search for lower states, in our DFT code, 6 runs (179 atoms): 40 to 53 s each on one H100.", "HSE06 saddle search and single point, in our DFT code, 3 runs (179 atoms): 27 to 31 s each on one H100.", "r²SCAN relaxation and single point, in our DFT code, 3 runs (179 atoms): 170 to 373 s each on 8 vCPUs (AMD EPYC, Intel Xeon).", "HSE06 relaxation and single point, in our DFT code, 3 runs (179 atoms): 21 to 24 s each on one H100.", "the whole cell's rough r²SCAN force constants, by finite differences, in our DFT code, 4 runs (179 atoms): 188 to 223 s each on one H100.", "the whole cell's rough r²SCAN force constants, by finite differences, in our DFT code (179 atoms): 5,198 s on 16 vCPUs (AMD EPYC).", "single points in r²SCAN, HSE06, DD-PBE0, HISS, with the search for lower states, in our DFT code, 2 runs (179 atoms): 41 to 57 s each on one H100."]}